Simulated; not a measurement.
{"series": "Adsorption of the compounds M(OtBu)4 on hydroxylated α-Al₂O₃(0001), with 15.3 bridging OH per nm²", "what_changes": "the central atom M", "about": "These values are gathered from the members' own records, and the series may have further members that aren't given here. A pair of members is compared in the methods that have both. The methods disagree on it if two put it in opposite orders, each by more than any stated margin, and it's otherwise too close to tell if one is within that margin. Signs are counted likewise. A percentage is null where the mean size is within the margin. Agreement between methods doesn't show that they're right.", "quantities": [{"quantity": "adsorption energy, in eV", "methods_and_checks": ["Plane-wave PAW DFT, with one adsorbate in a periodic slab's cell. A learned potential proposed the poses, r²SCAN+rVV10 relaxed the best, and the other functionals took its lowest structure, which they relaxed again on metals and left as it was elsewhere, so another form may be lower in them. Each value is for the lowest structure found in which the adsorbate stays whole, counted from the clean slab and the free adsorbate, and is negative for binding. A member that reacted in every start, or in effect in its lowest structure, is missing. Reactions weren't searched for and no barrier was calculated, so a member with no remark on a lower product may be only metastable too. Members can also differ in their cell, as each one's coverage shows, and unlike surfaces in their slab's thickness and in how fully they're ended."], "members": [{"member": "Ti(OtBu)4", "note": "0.7 per nm²; no bond to the surface; its class is unchecked against measurements", "r²SCAN+rVV10": -1.09, "rev-vdW-DF2": -0.94, "RPBE-D3": -1.19, "HSE06-D3": -1.25, "ωB97M-V": -1.2}, {"member": "Zr(OtBu)4", "note": "0.7 per nm²; Zr bonded to the surface's O at 2.18 Å, hydrogen-bonded; its class is unchecked against measurements", "r²SCAN+rVV10": -1.81, "rev-vdW-DF2": -1.47, "RPBE-D3": -1.75, "HSE06-D3": -1.92, "ωB97M-V": -2.0}, {"member": "Sn(OtBu)4", "note": "0.7 per nm²; no bond to the surface; its class is unchecked against measurements", "r²SCAN+rVV10": -0.96, "rev-vdW-DF2": -0.81, "RPBE-D3": -1.06, "HSE06-D3": -1.09, "ωB97M-V": -1.07}, {"member": "Hf(OtBu)4", "note": "0.7 per nm²; Hf bonded to the surface's O at 2.14 Å, hydrogen-bonded; its class is unchecked against measurements", "r²SCAN+rVV10": -1.79, "rev-vdW-DF2": -1.46, "RPBE-D3": -1.7, "HSE06-D3": -1.93, "ωB97M-V": -2.03}], "agreement": {"margin": 0.05, "all methods": {"on_each_member's_sign": {"agree": 4, "disagree": 0}, "on_each_pair's_order": {"agree": 5, "disagree": 0, "too_close_to_tell": 1}}, "rev-vdW-DF2 against r²SCAN+rVV10": {"on_each_member's_sign": {"agree": 4, "disagree": 0}, "on_each_pair's_order": {"agree": 5, "disagree": 0, "too_close_to_tell": 1}, "mean_difference": 0.243, "mean_absolute_difference_as_percent_of_the_mean_size": 17.2, "mean_absolute_difference_in_changes_between_members_as_percent_of_their_mean_size": 23.1}, "RPBE-D3 against r²SCAN+rVV10": {"on_each_member's_sign": {"agree": 4, "disagree": 0}, "on_each_pair's_order": {"agree": 5, "disagree": 0, "too_close_to_tell": 1}, "mean_difference": -0.0125, "mean_absolute_difference_as_percent_of_the_mean_size": 6.2, "mean_absolute_difference_in_changes_between_members_as_percent_of_their_mean_size": 22.5}, "HSE06-D3 against r²SCAN+rVV10": {"on_each_member's_sign": {"agree": 4, "disagree": 0}, "on_each_pair's_order": {"agree": 5, "disagree": 0, "too_close_to_tell": 1}, "mean_difference": -0.135, "mean_absolute_difference_as_percent_of_the_mean_size": 9.6, "mean_absolute_difference_in_changes_between_members_as_percent_of_their_mean_size": 4.9}, "ωB97M-V against r²SCAN+rVV10": {"on_each_member's_sign": {"agree": 4, "disagree": 0}, "on_each_pair's_order": {"agree": 5, "disagree": 0, "too_close_to_tell": 1}, "mean_difference": -0.162, "mean_absolute_difference_as_percent_of_the_mean_size": 11.5, "mean_absolute_difference_in_changes_between_members_as_percent_of_their_mean_size": 14.5}}}]}